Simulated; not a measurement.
{"material": "I4/mcm W₅Si₃(110) on Fm-3m BaF₂(110)", "family": "metals on semiconductors and insulators", "design": {"substrate": "BaF2", "film": "W5Si3", "fit": 1}, "method": "One abrupt interface between two stoichiometric slabs in vacuum, at 0 K, with the film strained to the substrate. Indices are on the axes of each space group's standard setting. Each crystal was relaxed beforehand in r²SCAN+rVV10 in VASP. The learned potential PET-MAD ranked its faces and endings, and with D3 chose the arrangement, and but for magnetic metals and some other magnets set the film's thinning and inner displacements and each slab's far face, which DFT holds as they are. r²SCAN+rVV10 in our DFT code (PAW, 480 eV, dipole correction) relaxed up to 6 Å on each side of the interface, and the same atoms of each slab alone, for up to three pairs of endings. The values are those of the pair with the highest work of separation less the cost of its two cuts, which is the potential's less what the bare slabs gain in DFT. Band edges are those of the unstrained bulk crystals in HSE06, plus any spin–orbit shift from r²SCAN in VASP, lined up by the atoms' potentials in each slab's middle, and followed to the interface along any field there.", "check_against_measurements": {"summary": "The barriers were compared with published measurements on 249 pairs, whatever face was measured and with a pair's two barriers related by its measured gap, and were 0.45 eV off for electrons and 0.53 for holes (root mean square), with the largest misses on wide gaps. Their differences between two substrates under one metal beat predicting none, though for electrons only narrowly without the gaps of over 5 eV, but those between two metals on one substrate didn't: they were 0.44 eV off against 0.38, though 70% of those measured at 0.2 eV or more had the right sign. The works were compared with those of 62 pairs, mostly from liquid drops on ceramics or glass and then raised by 28% (the median by which the solid metals' calculated surface energies exceed their liquids' measured surface tensions), and were 0.76 J/m² too high on average, most of all on nitrides, SiC and diamond, and their differences were worse than predicting none (1.04 against 0.54 J/m²). The dipole is unchecked. Where two metals' barriers were calculated to differ by 0.65 eV or more, the measured difference was typically a third of that, so a ranking of metals is the calculation's, and may not hold in real contacts. The 25 electron barriers that were calculated at 0.6 eV or less, with 1.5 eV or more for holes, were 0.5 eV too low on average. About a fifth of the library was added after this comparison: most of its magnets, ordered alloys and semimetals, every crystal of over 24 atoms, and those with Pr, Nd or a noble gas. Eleven electron barriers with those metals, seven of them Cr's, were then 0.77 eV off, or 0.43 without Cr on BN, which was 2.2 eV too low. Three more were stopped unfinished.", "properties": {"electron barrier": {"bar": "missed, with an error in a change of substrate of 0.63 eV, against a bar of 0.40 and 1.31 for predicting no change", "least_change_taken_as_resolved": "0.65 eV"}, "hole barrier": {"bar": "missed, with an error in a change of substrate of 0.80 eV, against a bar of 0.40 and 1.71 for predicting no change", "least_change_taken_as_resolved": "0.8 eV"}}, "failed": {"a barrier's change between two metals on one substrate": "an error of 0.44 eV, against a bar of 0.40 and 0.38 for predicting no change", "work of separation": "an error in a change of 1.04 J/m², against a bar of 0.45 and 0.54 for predicting no change"}}, "known_limit": "Against measurements of liquid metals on crystals with a gap, this method's works of separation did worse than predicting no change. They are those of ideal, clean faces, and can be many times the measured ones, above all on diamond, SiC and nitrides. Our DFT code often warns that a k-mesh, which is shifted off Γ, lacks the crystal's symmetry. For 107 bulk crystals with that warning, the HSE06 gaps were within 0.1 eV of VASP's. Its effect on the slabs is untested.", "warnings": ["Nothing tests how far the two crystals would react in time, or whether this interface could be grown. Other faces, endings or oxygen contents can give very different values."], "caution": "Some of these results are doubtful; see the notes after them.", "substrate": {"formula": "BaF2", "space_group": "Fm-3m", "lattice_lengths_A": [6.155, 6.155, 6.155], "face": "(110)", "cells_in_the_ending": 1, "outer_planes_before_relaxing": "BaF₂, BaF₂ at 2.2 Å", "on_the_relaxed_bare_face": "each element's outermost atom lies at a depth of 0.0 Å for F and 0.1 Å for Ba", "hse06_gap_eV": 8.84, "r2scan_rvv10_gap_without_spin_orbit_coupling_eV": 7.31, "spin_orbit_coupling_included": true, "bare_ionisation_energy_eV": 8.22, "bare_electron_affinity_eV": -0.61}, "film": {"formula": "W5Si3", "space_group": "I4/mcm", "lattice_lengths_A": [9.595, 9.595, 4.925], "face": "(110)", "cells_in_the_ending": 1, "outer_planes_before_relaxing": "W₂Si, W₂ at 1.0 Å, W₂Si₂ at 2.4 Å", "on_the_relaxed_bare_face": "each element's outermost atom lies at a depth of 0.0 Å for Si and 0.3 Å for W", "note": "The lattice lengths are the unstrained crystal's, and the bare levels the strained film's.", "bare_work_function_eV": 4.62}, "fit": "3 cells of W₅Si₃(110) on 4 of BaF₂(110), with [1-11] along [1-1-2], in 107.2 Å² and 204 atoms; the film is strained by +4.8% and +2.0% in the plane and −2.3% along its normal", "values": {"electron_barrier_eV": 2.87, "hole_barrier_eV": 5.96, "work_of_separation_J_per_m2": 0.85, "shortest_distance_across_A": 2.02, "interface_dipole_eV": 2.36}, "standard_errors": {}, "definitions": {"electron_barrier_eV": "The substrate's conduction edge less the Fermi level.", "hole_barrier_eV": "The Fermi level less the substrate's valence edge.", "work_of_separation_J_per_m2": "The energy to part the interface into two relaxed slabs, with the film still strained.", "shortest_distance_across_A": "The shortest distance between an atom of the substrate and one of the film.", "interface_dipole_eV": "How far joining raises the film's levels against the substrate's, from where a common vacuum level puts them."}, "search": ["the learned potential PET-MAD, with D3's dispersion, relaxed 30 placings of 3 pairs of endings, and has a work of separation of 0.80 J/m² for this one", "BaF₂ ends, before relaxing and in one cell of its face, in BaF₂, BaF₂ at 2.2 Å", "W₅Si₃ ends, before relaxing and in one cell of its face, in W₂Si, W₂ at 1.0 Å, W₂Si₂ at 2.4 Å"], "other_endings": ["in the same DFT with W₅Si₃ ending in Si₂, W₂Si at 1.0 Å, W₂ at 2.0 Å, which ranks 0.34 J/m² behind: electron barrier 3.25 eV, hole barrier 5.59 eV, dipole +2.24 eV and work of separation 0.52 J/m², with a bare work function of 4.87 eV for W₅Si₃ and Si–F nearest across (its joined cell's furthest atom, of F, moved 1.21 Å; less sure, for a rearranged joined cell)", "in the same DFT with W₅Si₃ ending in Si, W₂Si at 1.0 Å, W₂ at 2.0 Å (the cut goes through a plane of Si₂, and leaves it partly filled, with Si), which ranks 0.42 J/m² behind: electron barrier 3.35 eV, hole barrier 5.48 eV, dipole +2.15 eV and work of separation 0.54 J/m², with a bare work function of 4.89 eV for W₅Si₃ and Si–F nearest across (its joined cell's furthest atom, of F, moved 1.00 Å)"], "bonding": "shortest distance across 2.02 Å (W–F, the film's atom first); contacts within 1.17 times their covalent radii and 0.7 Å of both atoms' shortest: W–F 3.7 per nm² at 2.02–2.16 Å, W–Ba 3.7 per nm² at 3.18–3.77 Å, Si–Ba 1.9 per nm² at 3.24–3.44 Å", "structure": {"cell_A": [[4.352, 6.155, 0.0], [-13.057, 6.155, 0.0], [0.0, 0.0, 46.08]], "symbols": "Ba F F Ba F F Ba F F Ba F F Ba F F Ba F F Ba F F Ba F F Ba F F Ba F F Ba F F Ba F F Ba F F Ba F F Ba F F Ba F F Ba F F Ba F F Ba F F Ba F F Ba F F Ba F F Ba F F Ba F F Ba F F Ba F F Ba F F Ba F F Ba F F Ba F F Ba F F Ba F F Ba F F Ba F F Ba F F Ba F F Si Si W W Si W W W W Si Si W W Si W W Si Si W W Si W W W W Si Si W W Si W W Si Si W W Si W W W W Si Si W W Si W W Si Si W W Si W W W W Si Si W W Si W W Si Si W W Si W W W W Si Si W W Si W W Si Si W W Si W W W W Si Si W W Si W W", "substrate_atoms": 108, "positions_from_the_learned_potential_A": [[-8.71, 6.16, 6.93], [-6.53, 7.58, 6.85], [-6.53, 10.89, 6.84], [-6.53, 9.23, 8.91], [-8.71, 10.78, 8.98], [-8.7, 7.68, 8.99], [-8.71, 6.16, 11.18], [-6.53, 7.7, 11.15], [-6.53, 10.77, 11.15], [-6.53, 9.23, 13.35], [-8.7, 10.77, 13.35], [-8.7, 7.69, 13.35], [-8.7, 6.16, 15.52], [-6.53, 7.69, 15.52], [-6.53, 10.77, 15.52], [-6.53, 9.23, 17.7], [-8.7, 10.77, 17.7], [-8.7, 7.69, 17.7], [-8.7, 6.18, 19.83], [-6.48, 7.68, 19.92], [-6.54, 10.76, 19.92], [-6.51, 9.22, 22.06], [-8.73, 10.76, 22.11], [-8.66, 7.72, 22.06], [-8.82, 6.14, 24.08], [-5.93, 8.12, 25.01], [-6.5, 10.84, 24.04], [-4.35, 6.16, 6.93], [-2.18, 7.58, 6.85], [-6.53, 4.73, 6.84], [-6.53, 3.08, 8.91], [-8.71, 4.63, 8.98], [-4.35, 7.68, 8.99], [-4.35, 6.16, 11.18], [-2.18, 7.7, 11.15], [-6.53, 4.61, 11.15], [-6.53, 3.08, 13.35], [-8.7, 4.62, 13.35], [-4.35, 7.69, 13.35], [-4.35, 6.16, 15.52], [-2.18, 7.69, 15.52], [-6.53, 4.62, 15.52], [-6.53, 3.08, 17.7], [-8.7, 4.62, 17.7], [-4.35, 7.69, 17.7], [-4.3, 6.18, 19.87], [-2.17, 7.75, 19.95], [-6.47, 4.66, 19.9], [-6.47, 3.28, 22.04], [-8.74, 4.6, 21.99], [-4.19, 7.78, 22.2], [-4.21, 6.27, 24.27], [-1.86, 7.91, 25.05], [-6.43, 5.51, 23.45], [4.35, 6.16, 6.93], [-10.88, 7.58, 6.85], [2.18, 4.73, 6.84], [2.17, 3.08, 8.91], [-0.0, 4.63, 8.98], [0.0, 1.53, 8.99], [4.35, 6.16, 11.18], [-10.88, 7.7, 11.15], [2.18, 4.61, 11.15], [-10.88, 9.23, 13.35], [0.0, 4.62, 13.35], [0.0, 1.54, 13.35], [0.0, 0.0, 15.52], [-10.88, 7.69, 15.52], [2.18, 4.62, 15.52], [2.18, 3.08, 17.7], [0.0, 4.62, 17.7], [0.0, 1.54, 17.7], [-8.7, 12.3, 19.85], [-10.87, 7.72, 19.93], [2.14, 4.64, 19.91], [2.16, 3.12, 22.06], [-0.18, 4.53, 22.15], [0.05, 1.56, 22.03], [-12.88, 6.2, 24.15], [-10.84, 7.64, 24.02], [1.13, 3.93, 25.04], [-0.0, 6.16, 6.93], [-2.18, 1.42, 6.85], [-2.18, 4.73, 6.84], [-2.18, 3.08, 8.91], [-4.35, 4.63, 8.98], [0.0, 7.68, 8.99], [-0.0, 6.16, 11.18], [-2.18, 1.55, 11.15], [-2.18, 4.61, 11.15], [-2.18, 3.08, 13.35], [-4.35, 4.62, 13.35], [0.0, 7.69, 13.35], [0.0, 6.16, 15.52], [-2.18, 1.54, 15.52], [-2.18, 4.62, 15.52], [-2.18, 3.08, 17.7], [-4.35, 4.62, 17.7], [-0.0, 7.69, 17.7], [-0.05, 6.13, 19.86], [-2.23, 1.49, 19.9], [-2.18, 4.54, 19.94], [-2.23, 2.85, 22.05], [-4.1, 4.64, 22.19], [-0.23, 7.68, 22.18], [-0.17, 6.04, 24.2], [2.1, 6.64, 23.39], [-2.79, 4.18, 25.08], [0.55, 1.94, 39.24], [-0.9, 3.99, 39.24], [-1.93, 1.72, 38.2], [0.13, 6.25, 38.2], [2.73, 5.02, 38.2], [0.77, 3.63, 37.28], [-12.73, 6.4, 37.28], [-3.8, 1.93, 35.85], [1.99, 6.05, 35.85], [-1.12, 2.3, 35.92], [-0.68, 5.68, 35.92], [-12.65, 6.45, 34.59], [0.69, 3.57, 34.59], [2.72, 5.02, 33.66], [0.08, 6.23, 33.56], [-1.89, 1.75, 33.56], [-0.9, 3.99, 32.58], [0.55, 1.94, 32.58], [3.9, 5.86, 31.62], [1.52, 4.18, 31.62], [1.26, 7.08, 31.54], [-0.77, 5.63, 30.56], [-1.05, 2.36, 30.56], [1.98, 6.04, 29.32], [-3.81, 1.94, 29.3], [-12.67, 6.43, 29.3], [0.8, 3.62, 29.25], [-1.09, 2.3, 27.98], [-0.64, 5.69, 27.98], [1.35, 7.09, 26.9], [1.6, 4.14, 26.96], [3.72, 5.65, 27.23], [-2.35, 6.04, 39.24], [-3.8, 8.09, 39.24], [-4.83, 5.83, 38.2], [-7.12, 4.2, 38.2], [-4.53, 2.97, 38.2], [-2.13, 7.73, 37.28], [-2.57, 4.35, 37.28], [-6.7, 6.04, 35.85], [-5.26, 4.0, 35.85], [-4.02, 6.4, 35.92], [-3.58, 9.78, 35.92], [-2.49, 4.4, 34.59], [-2.21, 7.68, 34.59], [-4.53, 2.97, 33.66], [-7.17, 4.18, 33.56], [-4.8, 5.86, 33.56], [-3.81, 8.09, 32.58], [-2.35, 6.04, 32.58], [-3.33, 3.82, 31.59], [-1.38, 8.27, 31.59], [-5.97, 5.01, 31.53], [-3.65, 9.72, 30.56], [-3.94, 6.45, 30.56], [-5.26, 3.99, 29.29], [-6.7, 6.04, 29.32], [-2.56, 4.34, 29.2], [-2.14, 7.74, 29.2], [-4.07, 6.4, 27.98], [-3.59, 9.79, 27.97], [-6.03, 5.01, 26.87], [-1.23, 8.37, 26.99], [-3.47, 3.71, 26.99], [-5.25, 10.15, 39.24], [-11.06, 6.04, 39.24], [-7.73, 9.93, 38.2], [-10.03, 8.3, 38.2], [-7.43, 7.07, 38.2], [-9.39, 5.68, 37.28], [-5.47, 8.45, 37.28], [-9.6, 10.14, 35.85], [-8.16, 8.1, 35.85], [-6.92, 10.5, 35.92], [-10.84, 7.73, 35.92], [-5.4, 8.51, 34.59], [-9.47, 5.63, 34.59], [-7.43, 7.07, 33.66], [-10.07, 8.28, 33.56], [-7.7, 9.96, 33.56], [-11.06, 6.04, 32.58], [-5.26, 10.15, 32.58], [-6.23, 7.91, 31.61], [-8.61, 6.22, 31.62], [-8.89, 9.12, 31.56], [-10.89, 7.7, 30.6], [-6.87, 10.52, 30.6], [-8.17, 8.09, 29.34], [-9.6, 10.15, 29.35], [-5.5, 8.46, 29.25], [-9.46, 5.64, 29.3], [-6.93, 10.47, 27.97], [-10.84, 7.76, 27.96], [-8.9, 9.13, 26.86], [-8.42, 6.42, 27.24], [-6.31, 7.93, 26.96]], "relaxed_positions_A": [[-8.71, 6.16, 6.93], [-6.53, 7.58, 6.85], [-6.53, 10.89, 6.84], [-6.53, 9.23, 8.91], [-8.71, 10.78, 8.98], [-8.7, 7.68, 8.99], [-8.71, 6.16, 11.18], [-6.53, 7.7, 11.15], [-6.53, 10.77, 11.15], [-6.53, 9.23, 13.35], [-8.7, 10.77, 13.35], [-8.7, 7.69, 13.35], [-8.7, 6.16, 15.52], [-6.53, 7.69, 15.52], [-6.53, 10.77, 15.52], [-6.53, 9.23, 17.7], [-8.7, 10.77, 17.7], [-8.7, 7.69, 17.7], [-8.7, 6.17, 19.85], [-6.48, 7.67, 19.84], [-6.53, 10.74, 19.89], [-6.49, 9.13, 22.06], [-8.66, 10.75, 22.0], [-8.71, 7.78, 21.94], [-8.8, 6.15, 23.93], [-5.98, 8.13, 24.81], [-6.51, 10.89, 23.86], [-4.35, 6.16, 6.93], [-2.18, 7.58, 6.85], [-6.53, 4.73, 6.84], [-6.53, 3.08, 8.91], [-8.71, 4.63, 8.98], [-4.35, 7.68, 8.99], [-4.35, 6.16, 11.18], [-2.18, 7.7, 11.15], [-6.53, 4.61, 11.15], [-6.53, 3.08, 13.35], [-8.7, 4.62, 13.35], [-4.35, 7.69, 13.35], [-4.35, 6.16, 15.52], [-2.18, 7.69, 15.52], [-6.53, 4.62, 15.52], [-6.53, 3.08, 17.7], [-8.7, 4.62, 17.7], [-4.35, 7.69, 17.7], [-4.3, 6.18, 19.92], [-2.16, 7.77, 19.91], [-6.46, 4.64, 19.86], [-6.44, 3.32, 22.07], [-8.74, 4.53, 21.91], [-4.12, 7.79, 22.11], [-4.21, 6.3, 24.19], [-1.89, 7.92, 24.8], [-6.42, 5.87, 22.95], [4.35, 6.16, 6.93], [-10.88, 7.58, 6.85], [2.18, 4.73, 6.84], [2.17, 3.08, 8.91], [-0.0, 4.63, 8.98], [0.0, 1.53, 8.99], [4.35, 6.16, 11.18], [-10.88, 7.7, 11.15], [2.18, 4.61, 11.15], [-10.88, 9.23, 13.35], [0.0, 4.62, 13.35], [0.0, 1.54, 13.35], [0.0, 0.0, 15.52], [-10.88, 7.69, 15.52], [2.18, 4.62, 15.52], [2.18, 3.08, 17.7], [0.0, 4.62, 17.7], [0.0, 1.54, 17.7], [-8.69, 12.31, 19.87], [-10.87, 7.74, 19.89], [2.14, 4.66, 19.83], [2.16, 3.23, 22.05], [-0.23, 4.52, 22.04], [0.06, 1.64, 21.94], [-12.85, 6.24, 24.02], [-10.8, 7.63, 23.84], [1.04, 3.84, 24.83], [-0.0, 6.16, 6.93], [-2.18, 1.42, 6.85], [-2.18, 4.73, 6.84], [-2.18, 3.08, 8.91], [-4.35, 4.63, 8.98], [0.0, 7.68, 8.99], [-0.0, 6.16, 11.18], [-2.18, 1.55, 11.15], [-2.18, 4.61, 11.15], [-2.18, 3.08, 13.35], [-4.35, 4.62, 13.35], [0.0, 7.69, 13.35], [0.0, 6.16, 15.52], [-2.18, 1.54, 15.52], [-2.18, 4.62, 15.52], [-2.18, 3.08, 17.7], [-4.35, 4.62, 17.7], [0.0, 7.69, 17.7], [-0.05, 6.13, 19.88], [-2.23, 1.51, 19.87], [-2.19, 4.54, 19.9], [-2.24, 2.82, 22.08], [-4.08, 4.63, 22.13], [-0.22, 7.69, 22.1], [-0.16, 6.01, 24.09], [2.11, 6.39, 23.03], [-2.83, 4.1, 24.85], [0.51, 1.9, 39.07], [-0.95, 3.95, 39.07], [-1.97, 1.69, 38.03], [0.08, 6.22, 38.03], [2.68, 4.98, 38.03], [0.72, 3.59, 37.11], [-12.77, 6.36, 37.11], [-3.85, 1.9, 35.68], [1.95, 6.01, 35.68], [-1.16, 2.26, 35.75], [-0.73, 5.64, 35.75], [-12.69, 6.42, 34.42], [0.64, 3.54, 34.42], [2.68, 4.98, 33.49], [0.04, 6.19, 33.39], [-1.94, 1.72, 33.39], [-0.95, 3.95, 32.41], [0.5, 1.9, 32.42], [3.86, 5.82, 31.4], [1.47, 4.13, 31.44], [1.23, 7.02, 31.37], [-0.81, 5.61, 30.38], [-1.1, 2.3, 30.38], [1.95, 6.01, 29.15], [-3.86, 1.9, 29.13], [-12.7, 6.39, 29.08], [0.75, 3.62, 29.09], [-1.03, 2.25, 27.81], [-0.75, 5.7, 27.8], [1.31, 7.09, 26.77], [1.5, 4.1, 26.78], [3.6, 5.6, 27.07], [-2.4, 6.01, 39.07], [-3.85, 8.06, 39.07], [-4.87, 5.79, 38.03], [-7.17, 4.17, 38.03], [-4.57, 2.93, 38.03], [-2.18, 7.7, 37.11], [-2.61, 4.31, 37.11], [-6.75, 6.0, 35.68], [-5.3, 3.96, 35.68], [-4.06, 6.36, 35.75], [-3.63, 9.74, 35.75], [-2.54, 4.37, 34.42], [-2.26, 7.64, 34.42], [-4.58, 2.93, 33.49], [-7.21, 4.14, 33.39], [-4.84, 5.82, 33.39], [-3.85, 8.06, 32.41], [-2.4, 6.01, 32.42], [-3.4, 3.8, 31.39], [-1.4, 8.21, 31.39], [-6.03, 4.98, 31.37], [-3.7, 9.71, 30.38], [-3.99, 6.4, 30.38], [-5.3, 3.96, 29.12], [-6.75, 6.0, 29.14], [-2.57, 4.27, 29.01], [-2.23, 7.74, 29.0], [-4.05, 6.32, 27.8], [-3.75, 9.76, 27.8], [-6.09, 4.94, 26.73], [-1.22, 8.34, 26.81], [-3.54, 3.69, 26.8], [-5.3, 10.11, 39.07], [-11.1, 6.0, 39.07], [-7.77, 9.9, 38.03], [-10.07, 8.27, 38.03], [-7.48, 7.03, 38.03], [-9.43, 5.65, 37.11], [-5.52, 8.41, 37.11], [-9.65, 10.1, 35.68], [-8.21, 8.06, 35.68], [-6.97, 10.47, 35.75], [-10.88, 7.69, 35.75], [-5.44, 8.47, 34.42], [-9.51, 5.59, 34.42], [-7.48, 7.03, 33.49], [-10.12, 8.24, 33.39], [-7.74, 9.92, 33.39], [-11.1, 6.01, 32.41], [-5.3, 10.11, 32.42], [-6.27, 7.88, 31.44], [-8.66, 6.19, 31.4], [-8.93, 9.09, 31.39], [-10.94, 7.68, 30.42], [-6.92, 10.49, 30.42], [-8.22, 8.04, 29.16], [-9.64, 10.12, 29.16], [-5.55, 8.4, 29.07], [-9.52, 5.61, 29.1], [-6.98, 10.47, 27.79], [-10.89, 7.7, 27.8], [-8.93, 9.08, 26.71], [-8.42, 6.39, 27.08], [-6.35, 7.89, 26.79]], "largest_force_eV_per_A": 0.047}, "notes_on_the_results": {"warnings": ["The joined cell has rearranged, moving an atom of F in BaF₂ by 1.8 Å, and another search could end elsewhere."]}, "run_times": ["structure search with the learned potential PET-MAD and D3 (204 atoms): 301 s on 16 vCPUs (Intel Xeon).", "r²SCAN+rVV10 potentials and edges of a bulk crystal in our DFT code (3 atoms): 10 s on 16 vCPUs (AMD EPYC).", "HSE06 band edges of a bulk crystal in our DFT code (3 atoms): 6 s on 16 vCPUs (AMD EPYC).", "r²SCAN+rVV10 relaxation of a slab in our DFT code, 7 runs (96 to 204 atoms): 81 to 1,564 s each on 16 vCPUs (AMD EPYC).", "r²SCAN+rVV10 single point of a slab in our DFT code, 7 runs (96 to 204 atoms): 42 to 372 s each on 16 vCPUs (AMD EPYC)."]}